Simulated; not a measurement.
{"formula": "K3NaMgCl6", "space_group": "R-3c", "property": "orbital make-up of the electronic states", "method": {"name": "r²SCAN+rVV10, with Löwdin's projections of the states", "program": "our DFT code", "known_error": "In our tests on 61 crystals, our DFT code and VASP agreed within 0.05 eV on a centre and 1 point on a share nine times in ten, but another choice of orbitals often changes a share by 10 to 60% of itself, and typically moves a centre by 0.1 eV, or by 0.3 for an early metal's d and 0.7 for a metal's p."}, "notes": ["Our DFT code projects the states on free atoms' orbitals, made orthogonal by Löwdin's method, and our own script averages over energy, so counts and shares are approximate.", "A shell's centre is the mean energy of the middle 80% of its filled states, over all its element's atoms, and its marks are the means around their 10% and 90% points. Its count includes its share of the bonds, so a formally empty shell has one too.", "Energies are from the valence-band top, and states are counted down to −17 eV. A shell may have gaps between its marks, so its centre is a mean and needn't be a level. Weight in a distant band can pull a mark far out, and the centre too.", "The shares of the highest filled and the lowest empty state are means over any states that are degenerate with them. Those within 0.3 eV can differ, since a flatter band nearby can outweigh that state.", "The remaining notes are on the crystal's structure and ground state.", "The gap of a halide in r²SCAN+rVV10 is typically 25 to 35% too narrow, by our tests."], "caution": "Some of these results are doubtful; see the notes after them.", "structure": {"cell": {"a": 11.903, "c": 13.74}, "sites": [["K", "18e", 0.3768, 0, 0.25], ["Na", "6a", 0, 0, 0.25], ["Mg", "6b", 0, 0, 0], ["Cl", "36f", 0.0271, 0.1813, 0.3912]], "relaxed_in": "r²SCAN+rVV10", "starting_structure": "a guess, made by putting other elements into another crystal's structure, and relaxing or resizing it with learned potentials"}, "values": {"filled_shells": {"K 3p": {"electrons_per_atom": 6.0, "centre_eV": -11.01, "lower_mark_eV": -11.1, "upper_mark_eV": -10.9}, "Cl 3p": {"electrons_per_atom": 5.8, "centre_eV": -0.93, "lower_mark_eV": -2.0, "upper_mark_eV": -0.1}}, "shares_within_0.3_eV_of_the_valence_band_top_percent": {"Cl 3p": 99, "the rest": 1}, "shares_within_0.3_eV_of_the_conduction_band_bottom_percent": {"Cl 3p": 2, "the rest": 98}, "shares_of_the_highest_filled_state_percent": {"Cl 3p": 99, "the rest": 1}, "shares_of_the_lowest_empty_state_percent": {"the rest": 100}}, "ground_state": {"method": "r²SCAN+rVV10", "program": "our DFT code", "energy_above_hull_meV_per_atom": 0, "magnetic_order": "none"}, "notes_on_the_results": {"notes": ["The highest energy at which K 3p holds most of the states is −10.88 eV, and the next band begins 7.95 eV above that.", "The rest of the states lies in shells that aren't named, such as most elements' outer s, or in no orbital, as between the atoms. At the conduction-band bottom it is so large that the named shells are a poor description. Most metals' empty p shells aren't projected on, so their neighbours' counts and shares take in part of that weight."]}, "run_times": {"this_property": ["Our DFT code, r²SCAN+rVV10 single point with density of states (22 atoms, 3×3×3 k-mesh, 7×7×7 k-mesh for the density of states): 35 s on 16 vCPUs (Intel Xeon)."]}}